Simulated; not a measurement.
{"series": "Ordered monolayers: R = octadecyl; bare Pt(111); 5.00 molecules per nm²", "what_changes": "the head", "about": "These values are gathered from the members' own records, and the series may have further members that aren't given here. A pair of members is compared in the methods that have both. The methods disagree on it if two put it in opposite orders, each by more than any stated margin, and it's otherwise too close to tell if one is within that margin. Signs are counted likewise. A percentage is null where the mean size is within the margin. Agreement between methods doesn't show that they're right.", "quantities": [{"quantity": "the energy of the equation, per molecule, in eV", "methods_and_checks": ["Plane-wave PAW DFT in VASP 6.6.1, at 0 K with no vibrations. rev-vdW-DF2 relaxed the structures, and r²SCAN+rVV10, optB88-vdW and BEEF-vdW are single points on those. These calculations missed our marks against measured monolayers, as their changes of work function are off by 69 to 87%, mostly too negative, and their energies are unchecked. A second, harder search of 55 random layers found a packing over 0.1 eV lower for 3 of them, by up to 0.3 eV (16%). It moved their changes of work function, which depend strongly on the packing, by about 0.14 eV (12%) on average, and by up to 1.6 eV."], "members": [{"member": "R–COOH → RCOO* + ½ H₂", "rev-vdW-DF2": -1.64, "r²SCAN+rVV10": -1.82, "optB88-vdW": -2.33, "BEEF-vdW": -0.85}, {"member": "R–C≡CH → RCC* + ½ H₂", "rev-vdW-DF2": -2.68, "r²SCAN+rVV10": -2.99, "optB88-vdW": -3.17, "BEEF-vdW": -1.57}, {"member": "R–NH₂ → RNH₂*", "rev-vdW-DF2": -2.31, "r²SCAN+rVV10": -2.48, "optB88-vdW": -2.91, "BEEF-vdW": -1.42}, {"member": "R–OH → RO* + ½ H₂", "rev-vdW-DF2": -1.02, "r²SCAN+rVV10": -1.13, "optB88-vdW": -1.66, "BEEF-vdW": -0.21}, {"member": "R–PO(OH)₂ → RPO₃* + H₂", "rev-vdW-DF2": -1.18, "r²SCAN+rVV10": -1.44, "optB88-vdW": -1.88, "BEEF-vdW": -0.13}, {"member": "R–PO(OH)₂ → RPO₃H* + ½ H₂", "note": "One of the face's Pt has moved by 1.0 Å under the layer, and the values include that change of the face.", "rev-vdW-DF2": -2.18, "r²SCAN+rVV10": -2.48, "optB88-vdW": -2.96, "BEEF-vdW": -1.16}, {"member": "R–SH → RS* + ½ H₂", "rev-vdW-DF2": -2.81, "r²SCAN+rVV10": -2.99, "optB88-vdW": -3.35, "BEEF-vdW": -1.9}, {"member": "R–SO₃H → RSO₃* + ½ H₂", "note": "One of the face's Pt has moved by 1.0 Å under the layer, and the values include that change of the face.", "rev-vdW-DF2": -1.78, "r²SCAN+rVV10": -2.1, "optB88-vdW": -2.57, "BEEF-vdW": -0.86}], "agreement": {"margin": 0.1, "all methods": {"on_each_member's_sign": {"agree": 8, "disagree": 0}, "on_each_pair's_order": {"agree": 24, "disagree": 0, "too_close_to_tell": 4}}, "r²SCAN+rVV10 against rev-vdW-DF2": {"on_each_member's_sign": {"agree": 8, "disagree": 0}, "on_each_pair's_order": {"agree": 26, "disagree": 0, "too_close_to_tell": 2}, "mean_difference": -0.229, "mean_absolute_difference_as_percent_of_the_mean_size": 11.7, "mean_absolute_difference_in_changes_between_members_as_percent_of_their_mean_size": 11.6}, "optB88-vdW against rev-vdW-DF2": {"on_each_member's_sign": {"agree": 8, "disagree": 0}, "on_each_pair's_order": {"agree": 27, "disagree": 0, "too_close_to_tell": 1}, "mean_difference": -0.654, "mean_absolute_difference_as_percent_of_the_mean_size": 33.5, "mean_absolute_difference_in_changes_between_members_as_percent_of_their_mean_size": 16.3}, "BEEF-vdW against rev-vdW-DF2": {"on_each_member's_sign": {"agree": 8, "disagree": 0}, "on_each_pair's_order": {"agree": 26, "disagree": 0, "too_close_to_tell": 2}, "mean_difference": 0.938, "mean_absolute_difference_as_percent_of_the_mean_size": 48.1, "mean_absolute_difference_in_changes_between_members_as_percent_of_their_mean_size": 17.1}}}, {"quantity": "the change of work function, in eV", "methods_and_checks": ["Plane-wave PAW DFT in VASP 6.6.1, at 0 K with no vibrations. rev-vdW-DF2 relaxed the structures, and r²SCAN+rVV10, optB88-vdW and BEEF-vdW are single points on those. These calculations missed our marks against measured monolayers, as their changes of work function are off by 69 to 87%, mostly too negative, and their energies are unchecked. A second, harder search of 55 random layers found a packing over 0.1 eV lower for 3 of them, by up to 0.3 eV (16%). It moved their changes of work function, which depend strongly on the packing, by about 0.14 eV (12%) on average, and by up to 1.6 eV."], "members": [{"member": "R–COOH → RCOO* + ½ H₂", "rev-vdW-DF2": -2.19, "r²SCAN+rVV10": -2.18, "optB88-vdW": -2.11, "BEEF-vdW": -2.0}, {"member": "R–C≡CH → RCC* + ½ H₂", "rev-vdW-DF2": -2.03, "r²SCAN+rVV10": -2.04, "optB88-vdW": -1.98, "BEEF-vdW": -1.9}, {"member": "R–NH₂ → RNH₂*", "rev-vdW-DF2": -3.7, "r²SCAN+rVV10": -3.75, "optB88-vdW": -3.66, "BEEF-vdW": -3.6}, {"member": "R–OH → RO* + ½ H₂", "rev-vdW-DF2": -1.34, "r²SCAN+rVV10": -1.26, "optB88-vdW": -1.26, "BEEF-vdW": -1.12}, {"member": "R–PO(OH)₂ → RPO₃* + H₂", "rev-vdW-DF2": -1.78, "r²SCAN+rVV10": -1.65, "optB88-vdW": -1.68, "BEEF-vdW": -1.53}, {"member": "R–PO(OH)₂ → RPO₃H* + ½ H₂", "note": "One of the face's Pt has moved by 1.0 Å under the layer, and the values include that change of the face.", "rev-vdW-DF2": -2.35, "r²SCAN+rVV10": -2.29, "optB88-vdW": -2.28, "BEEF-vdW": -2.15}, {"member": "R–SH → RS* + ½ H₂", "rev-vdW-DF2": -2.47, "r²SCAN+rVV10": -2.44, "optB88-vdW": -2.42, "BEEF-vdW": -2.29}, {"member": "R–SO₃H → RSO₃* + ½ H₂", "note": "One of the face's Pt has moved by 1.0 Å under the layer, and the values include that change of the face.", "rev-vdW-DF2": -2.43, "r²SCAN+rVV10": -2.37, "optB88-vdW": -2.36, "BEEF-vdW": -2.21}], "agreement": {"margin": 0.3, "all methods": {"on_each_member's_sign": {"agree": 8, "disagree": 0}, "on_each_pair's_order": {"agree": 19, "disagree": 0, "too_close_to_tell": 9}}, "r²SCAN+rVV10 against rev-vdW-DF2": {"on_each_member's_sign": {"agree": 8, "disagree": 0}, "on_each_pair's_order": {"agree": 19, "disagree": 0, "too_close_to_tell": 9}, "mean_difference": 0.0388, "mean_absolute_difference_as_percent_of_the_mean_size": 2.4, "mean_absolute_difference_in_changes_between_members_as_percent_of_their_mean_size": 8.9}, "optB88-vdW against rev-vdW-DF2": {"on_each_member's_sign": {"agree": 8, "disagree": 0}, "on_each_pair's_order": {"agree": 19, "disagree": 0, "too_close_to_tell": 9}, "mean_difference": 0.0675, "mean_absolute_difference_as_percent_of_the_mean_size": 3.0, "mean_absolute_difference_in_changes_between_members_as_percent_of_their_mean_size": 3.1}, "BEEF-vdW against rev-vdW-DF2": {"on_each_member's_sign": {"agree": 8, "disagree": 0}, "on_each_pair's_order": {"agree": 19, "disagree": 0, "too_close_to_tell": 9}, "mean_difference": 0.186, "mean_absolute_difference_as_percent_of_the_mean_size": 8.1, "mean_absolute_difference_in_changes_between_members_as_percent_of_their_mean_size": 7.6}}}]}